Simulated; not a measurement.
{"formula": "Y2RhIrSi2", "space_group": "Pmc2_1", "property": "Bader charges", "method": {"name": "r²SCAN, with Bader's analysis of the density", "program": "our DFT code", "known_error": "In our tests on over 100 crystals, our DFT code's and VASP's mean charges of an element differed by 0.01 e in the median, and by about 0.3 e at most, in perchlorates, where our DFT code's match a calculation with all the electrons."}, "notes": ["A Bader charge is not an oxidation state: in a salt it's usually smaller, and in an alloy it also counts how the atoms share the space.", "Our own script averages the atoms' charges, and gives any maximum of the density on a bond between two like atoms of a non-metal or metalloid to those atoms.", "Electrons between the atoms, as in an electride, count as an atom's unless the density has a maximum there.", "The values leave out spin–orbit coupling."], "values": {"mean_charges_e": {"Y": 1.69, "Rh": -1.26, "Ir": -1.82, "Si": -0.15}, "mean_basin_volumes_Å3": {"Y": 14.4, "Rh": 21.5, "Ir": 24.5, "Si": 16.4}}, "structure": {"cell": {"a": 4.231, "b": 7.406, "c": 6.875}, "sites": [["Y", "2a", 0, 0.0614, 0.0002], ["Y", "2b", 0.5, 0.4396, 0], ["Rh", "2a", 0, 0.3169, 0.3477], ["Ir", "2b", 0.5, 0.1828, 0.6552], ["Si", "2a", 0, 0.353, 0.7011], ["Si", "2b", 0.5, 0.1412, 0.2992]], "relaxed_in": "r²SCAN", "starting_structure": "a guess, made by putting other elements into another crystal's structure, and relaxing or resizing it with learned potentials"}, "ground_state": {"method": "r²SCAN", "program": "our DFT code", "energy_above_hull_meV_per_atom": 0, "magnetic_order": "none"}, "run_times": {"this_property": ["Our DFT code, r²SCAN single point with Bader charges (12 atoms, 400 k-points): 68 s on 4 vCPUs (AMD EPYC)."]}}